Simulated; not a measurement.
{"film": "amorphous In–Ga–Zn oxide (In:Ga:Zn = 1:2:1)", "defect": "one H in an oxygen vacancy", "series": "Single H atoms in oxygen vacancies in amorphous In–Ga–Zn oxide (In:Ga:Zn = 1:2:1), from site to site", "method": "Plane-wave PAW DFT in our DFT code, at the one k-point (¼, ¼, ¼) and at the film's own fixed lattice. r²SCAN found the structures, with the middle of a smooth cutoff at 330 eV in the searches and then at 540 eV. HSE06, DD-PBE0 and HISS are single points at those structures, at 510 eV. DD-PBE0 has 1/ε∞ = 0.287 of exact exchange, by the film's calculated ε∞, and HISS is a double range-separated hybrid. An even number of electrons was relaxed without spin, and then tested for a lower magnetic state in r²SCAN, but in the hybrids only at saddles with a narrow gap. \"HSE06, relaxed\" is no single point, but has each structure converged again in HSE06. At each charge DFT relaxed starting structures about the site, and for a full shell that stayed there a learned potential proposed more. The lowest form at the site was taken, which needn't be the lowest in the cell. Where hops were searched, it then settled, step by step, into any lower minimum that it reaches with its electrons kept, either over less than 0.2 eV or, if that minimum is no hop away, by a way no higher than its lowest hop. Values are for the settled form unless they say otherwise. Only forms with the H on metal were searched, and a hydroxyl beside trapped electrons may lie lower. Further electrons count as the defect's if a metal within 4.2 Å of the H has a good share of them, so their trap may be a new bond beside it. Some starts at −1 moved metals or an O by 1 to 3 Å to make room for one, and how fast such a form arises is unknown. The learned potential followed up only the first round of those starts, and only where that gave a new or lower form. A hop moves an O or H by over 1.5 Å to another site, or changes what an H is bonded to. It keeps any trapped electrons at every minimum and saddle on its way, and in r²SCAN has a barrier back of at least 0.15 eV. Its barrier is r²SCAN's highest saddle over the start, with no zero-point energy or correction for images. Where it has several, those within 0.1 eV of that one were tested too, and some lower ones, as where its prefactor is large. Its rate adds the waiting time over any of them that lengthens the wait by a quarter or more in some method. An untested one may still be the slowest. A rate is along that one way, and counts no time in any minimum but the start. A hop's end may fall further. A single hop may be undone, so these aren't the activation energies of diffusion. Climbing-image nudged elastic bands (NEBs) ran towards the likeliest neighbouring minima. A saddle was sought at each hump, and any that converged was relaxed down both sides, until saddles, or NEBs with no hump, joined the two ends, or a few rounds had run. The lowest hops found are given, with each sort of end in turn. Rates are from harmonic transition-state theory with quantum modes and no thermal expansion, times Skodje and Truhlar's tunnelling factor for a parabolic barrier. A prefactor is one saddle's rate divided by exp(−barrier/kT), so it includes the zero-point energy, which the barrier leaves out. Every method's rate has r²SCAN's prefactor, in which any other mode within 15 cm⁻¹ of zero counts as 15. The modes are the whole cell's, at the lower cutoff. Structures and charges are r²SCAN's. In, Ga and Zn count as bonded to O within 2.65, 2.35 and 2.5 Å, and to H within 2.45, 2.2 and 2.25. A bond to O is broken or made if it passes that by 0.15 Å on both sides. Coordinates are in Å from the O, the vacant site, the H or the middle of two H.", "film's_making": "The film is modelled by 8 cubic, periodic and stoichiometric cells of 171 atoms, with no surface and no hydrogen of their own. A learned potential cooled each from a melt, at 10 K/ps from 1,900 to 700 K, at no pressure. r²SCAN relaxed the cells to zero pressure, though a cube keeps a shear stress of about 1 GPa, and aged them: it put a vacancy (neutral, and +2) or a proton at each O, or a hydride beside each metal atom, relaxed, undid that and relaxed again, and kept any form that was over 0.04 eV lower with no O–O or metal–metal bond. A wider search can still find lower ones. A sputtered or ALD film isn't made so, and its structure may differ.", "known_errors": "At 34 sites r²SCAN's search was repeated with twice the effort and another seed. Of their 50 lowest barriers, 37 stayed within 0.05 eV. The rest moved by a median of 24%, and three several-fold, mostly as the defect began in another form. At the full cutoff and with opposite finite differences, 12 hops' r²SCAN prefactors moved by 0.08 of a decade (root mean square; 20%), but the harmonic approximation itself wasn't tested. Converged again in cells eight times as large, in r²SCAN at the lower cutoff, 61 barriers moved by 0.10 eV (root mean square; 12% of their mean), and most where the defect rearranges the film widely. Nine more had saddles whose filled level lay over r²SCAN's conduction edge or within 0.3 eV of it, and at least four of those ionised. Even with their electrons kept at the defect, the nine fell by 25% on average (17% in HSE06 at those structures), and two by over 75%. At the same structures, 31 r²SCAN barriers differed in VASP by 0.05 eV (root mean square; 6%). Against the RPA at the same structures, 36 barriers of defects with H were on average 12% lower in r²SCAN, and 7 to 8% in HSE06 and DD-PBE0, while HISS's scattered by 12%. For 24 of bare vacancies, the root mean square difference was 5% in HSE06 and DD-PBE0, 10% in r²SCAN and 14% in HISS.", "lab_check": "We found no measured barrier or rate that is known to be this defect's, so these values are unchecked. Models of films' anneals and transistors' drift that were built on like calculations have missed their tests against measurements.", "cell": {"atoms": "In18 Ga36 Zn18 O99", "side_Å": 12.97, "film's_density_g/cm³": 5.66}, "site": "cell 4, site 90 (GaZn3), an O that was chosen at random, apart from its cell's others", "charges": [{"charge": "+1", "start": {"vacant_O_site_in_the_perfect_film": {"its_metals_(and_how_many_O_each_has)": "Zn at 1.93 Å (4 O), Zn at 1.94 Å (4 O), Zn at 2.01 Å (4 O), Ga at 2.02 Å (5 O)", "Bader_charge_e": -1.3, "electron's_potential_energy_over_the_mean_at_O_eV": 0.42}, "hydrogen_is": "H on metal", "hydrogen": [{"nearest_O_Å": 2.751, "its_metals": "Zn at 1.65 Å (3 O), Zn at 1.73 Å (3 O)", "Bader_charge_e": -0.42}]}, "search": "49 relaxations at neighbouring places, 43 NEBs and 55 saddles", "ionising": "It can give electrons to the conduction band, as it becomes a hydroxyl. In r²SCAN the lowest such way found has its top 2.74 eV over the start. That is only an upper bound, and has no rate, since the band lies well over its true edge at this k-point.", "hops": [{"hop": "from H on metal to a hydroxyl", "saddles_on_the_way": 3, "H_moves_Å": [1.85], "film's_change": {"furthest_move": "O by 2.05 Å", "move_over_0.5_Å": "8 O, 2 Zn, 3 Ga and 1 In", "bonds_broken": "2 In–O, 2 Ga–O and 3 Zn–O", "bonds_made": "1 In–O, 3 Ga–O and 3 Zn–O"}, "saddle": {"its_unstable_mode_moves_most": "H", "hydrogen": [{"nearest_O_Å": 1.357, "next_O_Å": 2.56, "between_those_O_Å": 2.99, "nearest_O's_metals": "Ga at 1.94 Å (5 O), Zn at 2.00 Å (5 O), In at 2.16 Å (5 O)", "its_metals": "Zn at 1.76 Å (3 O), Zn at 2.06 Å (3 O)", "Bader_charge_e": 0.06}], "atoms_within_3.5_Å_of_the_moving_H_xyz": "H 0.00 0.00 0.00; O -1.26 0.28 0.43; Zn 1.53 -0.03 0.88; Zn 1.02 -1.19 -1.34; Zn -1.47 1.50 -1.13; Ga -2.03 -1.39 -0.15; O -0.69 -2.17 -1.17; O 0.77 1.31 2.07; O 1.41 -1.90 1.76; In -1.27 1.17 2.40; O -0.65 3.15 -0.53; O -2.89 -0.30 -1.50; O -1.68 -2.45 1.37; O -1.27 1.03 -3.00; In 0.10 -3.38 0.77", "imaginary_wavenumber_cm⁻¹": 1301}, "end": {"hydrogen_is": "a hydroxyl", "hydrogen": [{"nearest_O_Å": 0.996, "next_O_Å": 2.35, "between_those_O_Å": 2.8, "nearest_O's_metals": "Ga at 2.02 Å (5 O), Zn at 2.07 Å (5 O), In at 2.19 Å (5 O)", "Bader_charge_e": 0.5}], "trapped_electrons": {"of_the_highest_filled_level": "Zn with 3 O has 18% (and gains 0.44 e), Zn with 3 O has 17% (and gains 0.48 e)", "closest_of_those_metals": "Zn–Zn at 2.53 Å, against 3.30 in the perfect film"}}, "end_over_the_start_eV": {"r²SCAN": 1.26, "HSE06": 1.27, "DD-PBE0": 1.34, "HISS": 1.45, "HSE06, relaxed": 1.25}, "barrier_eV": {"r²SCAN": 1.66, "HSE06": 1.7, "DD-PBE0": 1.74, "HISS": 1.84, "HSE06, relaxed": 1.7}, "barrier's_range_across_methods": {"eV": 0.18, "percent_of_their_mean": 11}, "repeats": [{"method": "Exact exchange with RPA correlation in our DFT code, on r²SCAN's orbitals, with a screening cutoff of 200 eV and at the same k-point and structures. The program warns of so coarse a mesh, but in one InGaZnO₄ cell a 2×2×2 one moved a level and two barriers by under 0.01 eV (about 1% of a barrier).", "barrier_eV": 2.01}], "zero-point_change_eV": -0.04, "rates": {"100 °C": {"prefactor_THz": 24.0, "log10_of_the_rate_per_second": {"r²SCAN": -9.0, "HSE06": -9.6, "DD-PBE0": -10.2, "HISS": -11.5, "HSE06, relaxed": -9.5}, "range_in_decades": 2.5, "H's_rate_over_D's": 3.8}, "250 °C": {"prefactor_THz": 9.1, "log10_of_the_rate_per_second": {"r²SCAN": -3.0, "HSE06": -3.4, "DD-PBE0": -3.8, "HISS": -4.8, "HSE06, relaxed": -3.4}, "range_in_decades": 1.8, "H's_rate_over_D's": 2.2}, "400 °C": {"prefactor_THz": 6.3, "log10_of_the_rate_per_second": {"r²SCAN": 0.4, "HSE06": 0.1, "DD-PBE0": -0.3, "HISS": -1.0, "HSE06, relaxed": 0.1}, "range_in_decades": 1.4, "H's_rate_over_D's": 1.8}}}, {"hop": "from H on metal to a hydroxyl", "saddles_on_the_way": 2, "H_moves_Å": [2.73], "film's_change": {"furthest_move": "O by 2.18 Å", "move_over_0.5_Å": "6 O, 2 Zn and 1 In", "bonds_broken": "1 In–O, 2 Ga–O and 4 Zn–O", "bonds_made": "1 In–O, 2 Ga–O and 2 Zn–O"}, "saddle": {"its_unstable_mode_moves_most": "H", "hydrogen": [{"nearest_O_Å": 1.358, "next_O_Å": 2.78, "between_those_O_Å": 3.09, "nearest_O's_metals": "Ga at 1.88 Å (4 O), Ga at 1.93 Å (4 O), Zn at 2.38 Å (4 O)", "its_metals": "Zn at 1.83 Å (3 O), Zn at 2.16 Å (3 O)", "Bader_charge_e": 0.12}], "atoms_within_3.5_Å_of_the_moving_H_xyz": "H 0.00 0.00 0.00; O 0.61 1.17 -0.34; Zn -1.77 -0.44 -0.07; Zn -0.11 -1.60 1.45; Ga 2.04 1.24 0.88; Ga 1.03 1.29 -2.22; O -2.36 1.39 0.48; Zn -0.92 2.66 0.71; O -0.84 -0.57 2.96; O 1.77 -2.23 1.45; O 3.20 -0.09 0.30; O -2.54 -0.75 -1.82; O -0.52 0.85 -3.07; O 1.70 1.00 2.65", "imaginary_wavenumber_cm⁻¹": 1304}, "end": {"hydrogen_is": "a hydroxyl", "hydrogen": [{"nearest_O_Å": 0.993, "next_O_Å": 1.82, "between_those_O_Å": 2.8, "nearest_O's_metals": "Ga at 1.89 Å (4 O), Ga at 1.92 Å (4 O)", "Bader_charge_e": 0.63}], "trapped_electrons": {"of_the_highest_filled_level": "Zn with 3 O has 18% (and gains 0.49 e), Zn with 3 O has 15% (and gains 0.38 e), Zn with 3 O has 13% (and gains 0.30 e)", "closest_of_those_metals": "Zn–Zn at 2.54 Å, against 3.21 in the perfect film"}}, "end_over_the_start_eV": {"r²SCAN": 1.19, "HSE06": 1.11, "DD-PBE0": 1.13, "HISS": 1.17, "HSE06, relaxed": 1.1}, "barrier_eV": {"r²SCAN": 1.86, "HSE06": 1.92, "DD-PBE0": 1.97, "HISS": 2.1, "HSE06, relaxed": 1.91}, "barrier's_range_across_methods": {"eV": 0.24, "percent_of_their_mean": 12}, "zero-point_change_eV": -0.06, "rates": {"100 °C": {"prefactor_THz": 470.0, "log10_of_the_rate_per_second": {"r²SCAN": -10.4, "HSE06": -11.3, "DD-PBE0": -12.0, "HISS": -13.6, "HSE06, relaxed": -11.1}, "range_in_decades": 3.2, "H's_rate_over_D's": 4.3}, "250 °C": {"prefactor_THz": 150.0, "log10_of_the_rate_per_second": {"r²SCAN": -3.7, "HSE06": -4.3, "DD-PBE0": -4.8, "HISS": -6.0, "HSE06, relaxed": -4.2}, "range_in_decades": 2.3, "H's_rate_over_D's": 2.3}, "400 °C": {"prefactor_THz": 100.0, "log10_of_the_rate_per_second": {"r²SCAN": 0.1, "HSE06": -0.4, "DD-PBE0": -0.7, "HISS": -1.7, "HSE06, relaxed": -0.3}, "range_in_decades": 1.8, "H's_rate_over_D's": 1.8}}}, {"hop": "H moves among the metals", "saddles_on_the_way": 2, "H_moves_Å": [4.61], "film's_change": {"furthest_move": "O by 2.17 Å", "move_over_0.5_Å": "7 O, 3 Zn and 1 Ga", "bonds_broken": "1 In–O, 3 Ga–O and 3 Zn–O", "bonds_made": "1 In–O, 2 Ga–O and 3 Zn–O"}, "saddle": {"its_unstable_mode_moves_most": "H", "hydrogen": [{"nearest_O_Å": 2.495, "its_metals": "Zn at 1.83 Å (4 O), Ga at 2.02 Å (4 O)", "Bader_charge_e": -0.47}], "atoms_within_3.5_Å_of_the_moving_H_xyz": "H 0.00 0.00 0.00; Zn -0.91 -0.32 -1.56; Ga 0.70 0.22 1.88; O -0.35 -1.30 2.10; O 0.99 1.00 -2.10; O 2.25 0.74 0.95; O -1.98 1.28 -1.11; Zn -0.36 2.42 -1.05; Ga 2.38 0.85 -0.87; O -2.41 -1.40 -0.44; Zn 1.12 -2.42 1.60; In -2.33 -1.23 1.78", "imaginary_wavenumber_cm⁻¹": 256}, "end": {"hydrogen_is": "H on metal", "hydrogen": [{"nearest_O_Å": 2.467, "its_metals": "Ga at 1.59 Å (3 O), Zn at 1.92 Å (4 O)", "Bader_charge_e": -0.44}]}, "end_over_the_start_eV": {"r²SCAN": 1.14, "HSE06": 1.11, "DD-PBE0": 1.09, "HISS": 1.03, "HSE06, relaxed": 1.1}, "barrier_eV": {"r²SCAN": 2.11, "HSE06": 2.13, "DD-PBE0": 2.14, "HISS": 2.23, "HSE06, relaxed": 2.14}, "barrier's_range_across_methods": {"eV": 0.12, "percent_of_their_mean": 6}, "zero-point_change_eV": -0.06, "rates": {"100 °C": {"prefactor_THz": 34.0, "log10_of_the_rate_per_second": {"r²SCAN": -14.9, "HSE06": -15.3, "DD-PBE0": -15.4, "HISS": -16.6, "HSE06, relaxed": -15.3}, "range_in_decades": 1.7, "H's_rate_over_D's": 1.6}, "250 °C": {"prefactor_THz": 24.0, "log10_of_the_rate_per_second": {"r²SCAN": -6.9, "HSE06": -7.2, "DD-PBE0": -7.2, "HISS": -8.1, "HSE06, relaxed": -7.2}, "range_in_decades": 1.2, "H's_rate_over_D's": 1.4}, "400 °C": {"prefactor_THz": 21.0, "log10_of_the_rate_per_second": {"r²SCAN": -2.5, "HSE06": -2.7, "DD-PBE0": -2.7, "HISS": -3.4, "HSE06, relaxed": -2.7}, "range_in_decades": 0.9, "H's_rate_over_D's": 1.3}}}], "notes": ["The search ended while the defect was still finding lower forms, so few of this one's hops were tried."]}], "note_on_the_runs": "A run of rough relaxations has up to four, with the time of all and the steps of the longest.", "run_times": ["rough r²SCAN relaxations of a search, in our DFT code, 9 runs (171 atoms): 322 to 624 s each on 8 vCPUs (AMD EPYC).", "rough r²SCAN bands, with their saddles and descents, in our DFT code, 43 runs (171 atoms): 125 to 2,393 s each on 8 vCPUs (AMD EPYC, AMD EPYC 9755, Intel Xeon).", "rough r²SCAN relaxations of a search, in our DFT code, 9 runs (171 atoms): 473 to 1,136 s each on 4 vCPUs (AMD EPYC, AMD EPYC 9755).", "r²SCAN saddle search and single point, in our DFT code, 4 runs (171 atoms): 288 to 803 s each on 8 vCPUs (AMD EPYC, AMD EPYC 9755).", "single points in HSE06, DD-PBE0, HISS, with the search for lower states, in our DFT code, 2 runs (171 atoms): 70 to 105 s each on one H100.", "HSE06 saddle search and single point, in our DFT code (171 atoms): 33 s on one H100.", "r²SCAN relaxation and single point, in our DFT code, 3 runs (171 atoms): 249 to 286 s each on 8 vCPUs (AMD EPYC, Intel Xeon).", "HSE06 relaxation and single point, in our DFT code (171 atoms): 25 s on one H100.", "the whole cell's rough r²SCAN force constants, by finite differences, in our DFT code, 2 runs (171 atoms): 182 to 209 s each on one H100.", "single points in HSE06, DD-PBE0, HISS, with the search for lower states, in our DFT code, 4 runs (171 atoms): 42 to 69 s each on one H200.", "HSE06 saddle search and single point, in our DFT code, 2 runs (171 atoms): 29 to 32 s each on one H200.", "HSE06 relaxation and single point, in our DFT code, 2 runs (171 atoms): 25 to 28 s each on one H200.", "the whole cell's rough r²SCAN force constants, by finite differences, in our DFT code, 2 runs (171 atoms): 181 to 199 s each on one H200.", "single point with r²SCAN, then the RPA, in our DFT code, 2 runs (171 atoms): 100 to 102 s each on one H100."]}